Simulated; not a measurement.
{"material": "amorphous Ge₃₁Si₈Se₆₁", "family": "chalcogenide glasses", "design": {"Ge": 31, "As": 0, "Sb": 0, "Si": 8, "Ga": 0, "chalcogens": {"Se": 100}}, "nominal_atomic_percent": {"Ge": 31, "Si": 8, "Se": 61.0}, "method": "One small cell of this glass, which a learned potential quenched from the melt. r²SCAN-D3 in the DFT code relaxed the atoms without spin, in a cell whose volume the potential had set, and HSE06 was run on the result. A gap lies between a cell's highest filled and lowest empty levels at Γ. The gap without tail states leaves about four orbitals per hundred atoms out of each band. The formation energy is from the elements' crystals, with no correction. The quench is many orders of magnitude faster than any real melt's, and the glass has no hydrogen or pores, so a deposited film may be denser or lighter. This composition may crystallise or unmix when it is really melted. In tests r²SCAN-D3 lowered the potential's resting cells by 20 to 75 meV/atom, so the potential's structures are approximate.", "check_against_measurements": "None of these values has been checked against measurements.", "atoms_in_the_cell": {"Ge": 25, "Se": 49, "Si": 6}, "shows_crystalline_order": false, "formation_energy_ev_per_atom": -0.223, "r2scan_gap_ev": 0.837, "r2scan_gap_without_tail_states_ev": 1.707, "hse06_gap_ev": 1.235, "hse06_gap_without_tail_states_ev": 2.201, "relaxation": {"converged": true, "steps": 19, "energy_change_ev": -1.79, "largest_force_left_ev_per_angstrom": 0.053}, "structure_from_the_learned_potential": {"cubic_cell_side_angstrom": 13.307, "positions_angstrom": {"Ge": [[8.852, 0.284, 2.561], [1.488, 3.529, 6.962], [7.707, 10.832, 0.274], [4.584, 7.864, 8.744], [4.201, 4.465, 3.5], [0.826, 5.367, 4.085], [2.456, 1.093, 2.045], [9.317, 12.94, 6.51], [10.347, 2.842, 4.513], [0.979, 3.453, 9.488], [4.0, 7.967, 2.882], [2.103, 5.117, 11.086], [5.771, 0.194, 7.461], [12.563, 11.869, 8.228], [11.322, 2.399, 7.801], [13.225, 12.457, 1.78], [1.497, 9.28, 9.812], [6.258, 6.215, 5.545], [4.383, 10.775, 1.938], [5.729, 9.818, 7.638], [9.789, 5.752, 12.253], [3.755, 8.394, 12.535], [4.565, 3.547, 7.313], [0.25, 1.56, 12.225], [5.692, 0.768, 0.535]], "Se": [[6.299, 2.239, 8.486], [0.15, 5.455, 6.408], [3.423, 0.411, 6.897], [1.026, 13.235, 3.655], [7.88, 0.086, 13.293], [4.34, 4.201, 10.654], [5.379, 7.718, 10.96], [5.72, 5.829, 7.941], [12.492, 10.233, 1.985], [0.765, 11.056, 6.438], [11.142, 0.205, 1.1], [13.206, 1.679, 6.568], [1.499, 12.859, 0.063], [12.265, 3.508, 3.199], [7.499, 9.129, 6.103], [2.407, 9.72, 2.692], [7.146, 13.071, 5.533], [10.523, 6.698, 2.079], [10.467, 7.199, 7.547], [4.776, 13.068, 2.583], [8.602, 6.81, 0.697], [2.963, 11.16, 9.592], [8.666, 9.317, 9.682], [10.573, 10.815, 6.587], [4.378, 0.652, 11.871], [8.442, 5.539, 10.328], [9.907, 3.86, 6.547], [1.44, 1.218, 10.123], [5.551, 3.141, 0.779], [10.706, 3.725, 13.094], [8.681, 3.534, 2.957], [9.806, 0.684, 8.577], [4.426, 10.676, 12.88], [12.526, 9.788, 9.551], [10.706, 0.469, 4.71], [8.847, 11.037, 2.679], [2.221, 3.249, 4.383], [3.73, 6.664, 4.885], [1.888, 3.466, 13.135], [11.91, 3.672, 9.715], [9.929, 10.452, 12.604], [2.236, 7.498, 8.414], [6.367, 11.74, 8.958], [1.429, 8.459, 12.055], [4.137, 10.347, 5.958], [5.91, 3.633, 5.149], [11.405, 7.193, 11.294], [5.962, 9.297, 2.933], [4.039, 6.675, 0.899]], "Si": [[9.279, 9.142, 7.511], [10.556, 4.42, 1.962], [9.757, 7.305, 9.708], [10.622, 11.258, 1.25], [2.773, 11.551, 7.323], [4.002, 2.832, 12.418]]}}, "structure_relaxed_by_dft": {"cubic_cell_side_angstrom": 13.307, "positions_angstrom": {"Ge": [[8.627, 0.094, 2.182], [1.405, 3.343, 7.298], [8.107, 10.722, 12.912], [4.976, 7.892, 8.906], [4.418, 4.604, 3.397], [0.774, 5.298, 4.119], [2.549, 1.608, 2.252], [9.271, 12.873, 6.587], [10.146, 2.573, 4.59], [0.67, 3.515, 9.698], [4.04, 8.132, 2.882], [1.529, 5.131, 11.495], [5.775, 0.326, 7.649], [12.656, 11.502, 8.227], [11.101, 2.308, 7.946], [13.304, 12.582, 1.866], [1.629, 9.152, 9.611], [6.353, 6.266, 5.42], [4.739, 10.883, 1.89], [5.763, 9.973, 7.717], [9.794, 5.756, 12.354], [3.808, 8.529, 12.537], [4.572, 3.87, 7.568], [0.198, 1.423, 12.337], [5.797, 0.731, 0.115]], "Se": [[6.301, 2.361, 8.662], [0.388, 5.433, 6.427], [3.486, 0.481, 6.99], [0.863, 0.486, 3.62], [8.008, 0.093, 12.826], [3.861, 4.439, 10.786], [5.573, 7.709, 11.182], [6.186, 6.02, 7.943], [12.485, 10.397, 2.34], [0.771, 11.246, 6.15], [11.11, 0.215, 1.121], [12.965, 1.675, 6.714], [1.295, 12.659, 13.263], [12.059, 3.412, 3.361], [7.437, 9.261, 6.145], [2.692, 10.099, 2.808], [7.106, 13.111, 5.691], [10.23, 6.635, 2.401], [10.204, 7.058, 7.513], [5.403, 13.112, 2.37], [8.503, 6.748, 0.797], [2.68, 11.262, 9.419], [8.595, 9.217, 9.74], [10.565, 10.72, 6.643], [4.108, 0.68, 11.749], [8.323, 5.468, 10.52], [9.54, 3.568, 6.577], [1.351, 1.239, 10.236], [5.649, 3.074, 0.517], [10.846, 3.836, 13.248], [8.559, 3.259, 2.915], [9.75, 0.443, 8.699], [4.687, 10.731, 12.864], [12.754, 9.051, 8.869], [10.52, 0.214, 4.641], [8.833, 10.803, 2.148], [2.453, 3.3, 4.127], [3.756, 6.753, 4.794], [1.816, 3.325, 0.104], [11.551, 3.509, 9.879], [10.525, 10.579, 12.282], [2.717, 7.393, 8.438], [6.351, 11.827, 9.121], [1.543, 8.781, 11.949], [4.222, 10.365, 5.99], [5.859, 3.776, 5.298], [11.38, 7.117, 11.241], [6.146, 9.194, 2.832], [3.819, 6.814, 0.915]], "Si": [[9.185, 9.096, 7.557], [10.398, 4.368, 2.1], [9.666, 7.159, 9.74], [10.799, 11.209, 1.074], [2.716, 11.614, 7.148], [3.842, 2.877, 12.373]]}}, "run_times": ["a learned potential's quench at 0.5 K/ps in LAMMPS, 4 melts to a run, 4 runs (400 atoms): 6,166 to 7,473 s each on 4 vCPUs (AMD EPYC).", "a learned potential's quench of 6 small cells in LAMMPS (80 atoms): 316 s on 4 vCPUs (AMD EPYC).", "r²SCAN-D3 relaxation, 6 runs (80 to 82 atoms): 162 to 381 s each on 16 vCPUs (AMD EPYC, Intel Xeon).", "r²SCAN-D3 single point, 6 runs (80 to 82 atoms): 9 to 37 s each on 16 vCPUs (AMD EPYC, Intel Xeon).", "HSE06 single point, 6 runs (80 to 82 atoms): 28 to 55 s each on 16 vCPUs (AMD EPYC)."]}